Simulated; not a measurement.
{"formula": "Y2Sc3Ge4", "space_group": "Pnma", "property": "Bader charges", "method": {"name": "r²SCAN, with Bader's analysis of the density", "program": "our DFT code", "known_error": "In our tests on over 100 crystals, our DFT code's and VASP's mean charges of an element differed by 0.01 e in the median, and by about 0.3 e at most, in perchlorates, where our DFT code's match a calculation with all the electrons."}, "notes": ["Sites are numbered by element in the order of the structure's list, and are given only where an element's atoms differ by 0.05 e or more.", "A Bader charge is not an oxidation state: in a salt it's usually smaller, and in an alloy it also counts how the atoms share the space.", "Our own script averages the atoms' charges, and gives any maximum of the density on a bond between two like atoms of a non-metal or metalloid to those atoms.", "Electrons between the atoms, as in an electride, count as an atom's unless the density has a maximum there."], "values": {"mean_charges_e": {"Y": 1.62, "Sc": 1.49, "Ge": -1.93}, "charges_of_unlike_sites_e": {"Ge1": -1.87, "Ge2": -1.87, "Ge3": -1.99}, "mean_basin_volumes_Å3": {"Y": 16.6, "Sc": 11.9, "Ge": 30.4}}, "structure": {"cell": {"a": 7.278, "b": 14.079, "c": 7.439}, "sites": [["Y", "8d", 0.0097, 0.0968, 0.1789], ["Sc", "4c", 0.1895, 0.25, 0.5036], ["Sc", "8d", 0.1464, 0.6232, 0.3358], ["Ge", "4c", 0.0537, 0.25, 0.8732], ["Ge", "4c", 0.317, 0.25, 0.1373], ["Ge", "8d", 0.1927, 0.0427, 0.5429]], "relaxed_in": "r²SCAN", "starting_structure": "a guess, made by putting other elements into another crystal's structure, and relaxing or resizing it with learned potentials"}, "ground_state": {"method": "r²SCAN", "program": "our DFT code", "energy_above_hull_meV_per_atom": 0, "magnetic_order": "none"}, "run_times": {"this_property": ["Our DFT code, r²SCAN single point with Bader charges (36 atoms, 144 k-points): 67 s on 16 vCPUs (Intel Xeon)."]}}